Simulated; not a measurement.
{"property": "segregation of a dopant, solute or vacancy to a planar fault", "host": "SiC", "host_structure": "6H", "fault": "single Shockley stacking fault (4,2) on (0 0 0 1)", "guest": "As on a site of Si, at a charge of +1", "series": ["Guests on sites of Si at the single Shockley stacking fault (4,2) on (0 0 0 1) in 6H-SiC"], "definition": "A segregation energy is that of the cell with the guest at a site, less that with it at the reference, 13.5 Å from the fault's middle. A negative one means that the fault binds the guest. The fault's numbers are Zhdanov's, counted towards the Si face. The cell has a uniform background of opposite charge, and no free carriers. The record is for this charge alone, which needn't be the stable one. The fault is polar: in r²SCAN an electron's potential energy steps by +0 eV across it, as the height rises towards the cation face. So a positive guest lies 0.000 eV higher anywhere below the fault, until free carriers screen the step. Its energies are shifted to count from the crystal on the other side, with the repeated cell's own field taken out. Every method takes r²SCAN's step, so they agree more than they otherwise would. The perfect crystal has three unlike sites, of which two were tried far from the fault, and the reference is the lower, which is cubic. Far from the fault the hexagonal one lies 0.026 eV higher in r²SCAN, and that much of such a site's energy isn't the fault's doing.", "method": "r²SCAN, with plane waves and PAW, in a fixed periodic cell of 288 sites, in which the faults lie 30 Å apart and the guest 10.7 Å from its images. The learned potential PET-MAD, which knows no charge, relaxed 24 starts, with the guest or its neighbours pushed off each site. r²SCAN relaxed every atom, from each ideal site, shaken and without symmetry. The plane waves faded out smoothly about a cutoff of 390 eV, with Gaussian smearing of 0.01 eV, and energies are taken to zero width. The k-mesh was 2×2×1, shifted off Γ. The DFT code's search for lower electronic states ran on each final structure, and included magnetic ones. HSE06 and PBEsol repeated the main sites as single points on r²SCAN's structures, at 390 and 390 eV. The structures were scaled by 1.000 for PBEsol, which brings the pure host to that functional's own volume. There is no spin–orbit coupling, and no vibration or temperature. Neighbours are listed out to 2.30 Å, or to 1.22 times the nearest one's distance if that is more.", "known_errors": "No segregation energy has been checked against a measurement. Wider or longer cells moved ten guests' energies by 0.003 eV (3%) on average, and at most by 0.019. A search with about three times the starts, and harder shakes, changed one of 32 cases drawn at random by over 0.01 eV: an interstitial H, by 0.08. None of those guests had a lone pair.", "segregation_energy_on_the_site_nearest_the_fault's_middle_eV": {"r2SCAN": 0.05, "HSE06": 0.053, "PBEsol": 0.05}, "agreement": "The methods agree on the sign. They span 0.003, or 6% of their mean size.", "lowest_site_near_the_fault": {"height_ang": -3.47, "segregation_energy_eV": {"r2SCAN": 0.003, "HSE06": 0.004, "PBEsol": 0.005}}, "sites": [{"height_ang": -0.95, "segregation_energy_eV": {"r2SCAN": 0.05, "HSE06": 0.053, "PBEsol": 0.05}, "r2SCAN": {"without_the_guest": {"stacking": "cubic", "neighbours_ang": "4 C at 1.886", "bader_charge_e": 2.89}, "neighbours_ang": "4 C at 1.926", "move_off_the_site_ang": 0.0, "bader_charge_e": 1.38, "gap_on_a_mesh_that_misses_the_band_edges_eV": 2.12}}, {"height_ang": 1.57, "segregation_energy_eV": {"r2SCAN": 0.07, "HSE06": 0.076, "PBEsol": 0.072}, "r2SCAN": {"without_the_guest": {"stacking": "hexagonal", "neighbours_ang": "3 C at 1.886, 1 C at 1.894", "bader_charge_e": 2.89}, "neighbours_ang": "3 C at 1.928, 1 C at 1.935", "move_off_the_site_ang": 0.0, "bader_charge_e": 1.37, "gap_on_a_mesh_that_misses_the_band_edges_eV": 2.2}}, {"height_ang": -3.47, "segregation_energy_eV": {"r2SCAN": 0.003, "HSE06": 0.004, "PBEsol": 0.005}, "r2SCAN": {"without_the_guest": {"stacking": "cubic", "neighbours_ang": "4 C at 1.886", "bader_charge_e": 2.89}, "neighbours_ang": "4 C at 1.927", "move_off_the_site_ang": 0.0, "bader_charge_e": 1.38, "gap_on_a_mesh_that_misses_the_band_edges_eV": 2.13}}, {"height_ang": 4.09, "segregation_energy_eV": {"r2SCAN": 0.047}, "r2SCAN": {"without_the_guest": {"stacking": "cubic", "neighbours_ang": "4 C at 1.885", "bader_charge_e": 2.9}, "neighbours_ang": "4 C at 1.923", "move_off_the_site_ang": 0.01, "bader_charge_e": 1.41, "gap_on_a_mesh_that_misses_the_band_edges_eV": 2.31}}, {"height_ang": -13.54, "role": "the reference", "stands_at_eV": 0.0, "r2SCAN": {"without_the_guest": {"stacking": "cubic", "neighbours_ang": "4 C at 1.885", "bader_charge_e": 2.9}, "neighbours_ang": "4 C at 1.923", "move_off_the_site_ang": 0.01, "bader_charge_e": 1.41, "gap_on_a_mesh_that_misses_the_band_edges_eV": 2.4}}, {"height_ang": 14.16, "segregation_energy_eV": {"r2SCAN": 0.026}, "r2SCAN": {"without_the_guest": {"stacking": "hexagonal", "neighbours_ang": "3 C at 1.886, 1 C at 1.894", "bader_charge_e": 2.88}, "neighbours_ang": "3 C at 1.928, 1 C at 1.936", "move_off_the_site_ang": 0.0, "bader_charge_e": 1.37, "gap_on_a_mesh_that_misses_the_band_edges_eV": 2.4}}], "clean_fault_r2SCAN": {"energy_mJ_per_m2": 2.3, "expansion_along_the_normal_ang": 0.0, "volume_for_each_site_ang3": 10.33}, "perfect_crystal_r2SCAN": {"space_group": "P6_3mc (186)", "unstrained_cell_to_which_the_indices_refer": {"a_ang": 3.079, "b_ang": 3.079, "c_ang": 15.107, "alpha": 90.0, "beta": 90.0, "gamma": 120.0}, "bulk_modulus_at_fixed_shape_and_sites_GPa": 227, "unstrained_gap_eV": 2.4}, "structures_r2SCAN": {"about": "The atoms are those nearest the guest, in Å from it, with z along the fault's normal.", "cell_ang": [[9.236, -5.332, 0.0], [0.0, 10.664, 0.0], [-1.539, -0.889, 30.214]], "at_a_height_of_-0.95_ang": ["As 0.000 0.000 0.000", "C -1.572 -0.908 -0.642", "C 1.572 -0.908 -0.642", "C 0.000 1.816 -0.642", "C 0.000 0.000 1.927", "Si 1.562 2.684 0.008", "Si 3.106 0.011 0.008", "Si -1.543 -2.695 0.008", "Si 1.543 -2.695 0.008", "Si -3.106 0.011 0.008", "Si -1.562 2.684 0.008", "Si -1.545 -0.891 -2.552", "Si 1.544 -0.891 -2.552", "Si 0.000 1.783 -2.552", "Si -1.562 0.901 2.540", "Si 1.562 0.902 2.540", "Si 0.000 -1.804 2.540"], "at_the_reference": ["As 0.000 0.000 0.000", "C -1.569 0.906 -0.645", "C 0.000 -1.812 -0.645", "C 1.569 0.906 -0.645", "C 0.000 0.000 1.925", "Si 1.543 2.695 0.001", "Si 3.105 -0.011 0.001", "Si -1.562 -2.684 0.001", "Si 1.562 -2.684 0.001", "Si -3.105 -0.011 0.001", "Si -1.543 2.694 0.001", "Si -1.563 -0.903 2.530", "Si 0.000 1.805 2.530", "Si 1.563 -0.903 2.530", "Si -0.001 -1.786 -2.560", "Si 1.546 0.893 -2.560", "Si -1.547 0.893 -2.560", "C -0.001 0.000 -3.153"]}, "run_times": ["r²SCAN relaxation of the perfect crystal, in the DFT code (12 atoms): 18 s on 8 vCPUs (AMD EPYC).", "r²SCAN relaxation of a fault, with single points of it and of the perfect crystal, in the DFT code, 2 runs (24 to 36 atoms): 71 to 81 s each on 16 vCPUs (AMD EPYC, Intel Xeon 6975P-C).", "a search of a guest's sites and forms on the learned potential PET-MAD (288 atoms): 126 s on 16 vCPUs (Intel Xeon).", "r²SCAN runs of the wide cell without a guest, in the DFT code, 2 runs (288 atoms): 22 to 174 s each on 16 vCPUs (AMD EPYC 9755).", "r²SCAN relaxation and single point of a guest at one site, in the DFT code, 6 runs (288 atoms): 193 to 483 s each on 16 vCPUs (AMD EPYC, Intel Xeon).", "HSE06 single points on r²SCAN's structures, in the DFT code (288 atoms): 2,522 s on 32 vCPUs (AMD EPYC 9755).", "PBEsol search for the perfect crystal's volume, in the DFT code (12 atoms): 4 s on 8 vCPUs (AMD EPYC).", "PBEsol single points on r²SCAN's structures, in the DFT code, 4 runs (288 atoms): 96 to 205 s each on 16 vCPUs (AMD EPYC, Intel Xeon, Intel Xeon Platinum 8488C)."]}